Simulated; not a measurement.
{"material": "R3m MoS₂(0001) on Fm-3m HfO₂(111)", "family": "junctions of semiconductors and insulators", "design": {"substrate": "HfO2 Fm-3m", "film": "MoS2 R3m", "fit": 1}, "method": "One abrupt interface between two stoichiometric slabs in vacuum, at 0 K, with the film strained to the substrate. Indices are on the axes of each space group's standard setting. Each crystal was relaxed beforehand in r²SCAN+rVV10 in VASP. The learned potential PET-MAD ranked its faces and endings, and with D3 chose the arrangement, and but for magnetic metals and some other magnets set the film's thinning and inner displacements and each slab's far face, which DFT holds as they are. r²SCAN+rVV10 in our DFT code (PAW, 480 eV, dipole correction) relaxed up to 6 Å on each side of the interface, and the same atoms of each slab alone, for up to three pairs of endings. The values are those of the pair with the highest work of separation less the cost of its two cuts, which is the potential's less what the bare slabs gain in DFT. Band edges are those of the unstrained bulk crystals in HSE06, plus any spin–orbit shift from r²SCAN in VASP, lined up by the atoms' potentials in each slab's middle, and followed to the interface along any field there.", "check_against_measurements": {"summary": "The valence offsets were compared with published measurements on 103 pairs, whatever face was measured, and the conduction offsets on 40, many of them derived from measured gaps. They were 0.91 and 0.93 eV off (root mean square). Half of the valence offsets were within 0.38 eV, but 19 missed by over 1 eV, and the worst by 3.9 eV. Sorted afterwards, those with a face that is said to be made neutral by a partly filled plane, or with a warning of a field, did no better than predicting no change, and those with a gap of over 6 eV were about 1.2 eV off. The work and the dipole are unchecked. About a fifth of the library was added after this comparison: most of its magnets, ordered alloys and semimetals, every crystal of over 24 atoms, and those with Pr, Nd or a noble gas.", "properties": {"valence offset": {"bar": "missed, with a mean error in a change of 0.92 eV, against a bar of 0.35 and 1.76 for predicting no change", "least_change_taken_as_resolved": "0.95 eV"}, "conduction offset": {"bar": "missed, with a mean error in a change of 0.70 eV, against a bar of 0.35 and 1.42 for predicting no change", "least_change_taken_as_resolved": "0.95 eV"}}}, "known_limit": "Our DFT code often warns that a k-mesh, which is shifted off Γ, lacks the crystal's symmetry. For 107 bulk crystals with that warning, the HSE06 gaps were within 0.1 eV of VASP's. Its effect on the slabs is untested.", "warnings": ["Nothing tests how far the two crystals would react in time, or whether this interface could be grown. Other faces, endings or oxygen contents can give very different values."], "substrate": {"formula": "HfO2", "space_group": "Fm-3m", "lattice_lengths_A": [5.038, 5.038, 5.038], "face": "(111)", "cells_in_the_ending": 1, "outer_planes_before_relaxing": "O, Hf at 0.7 Å, O at 1.5 Å, O at 2.9 Å", "on_the_relaxed_bare_face": "each element's outermost atom lies at a depth of 0.0 Å for O and 0.8 Å for Hf", "hse06_gap_eV": 5.43, "r2scan_rvv10_gap_without_spin_orbit_coupling_eV": 4.29, "spin_orbit_coupling_included": true, "bare_ionisation_energy_eV": 7.87, "bare_electron_affinity_eV": 2.43}, "film": {"formula": "MoS2", "space_group": "R3m", "lattice_lengths_A": [3.178, 3.178, 18.608], "face": "(0001)", "cells_in_the_ending": 1, "outer_planes_before_relaxing": "S, Mo at 1.6 Å", "on_the_relaxed_bare_face": "each element's outermost atom lies at a depth of 0.0 Å for S and 1.6 Å for Mo", "note": "The lattice lengths are the unstrained crystal's, and the bare levels the strained film's.", "hse06_gap_eV": 1.41, "r2scan_rvv10_gap_without_spin_orbit_coupling_eV": 1.02, "spin_orbit_coupling_included": true, "bare_ionisation_energy_eV": 5.59, "bare_electron_affinity_eV": 4.18}, "fit": "4 cells of MoS₂(0001) on 3 of HfO₂(111), with [11-20] along [1-21], in 33.0 Å² and 111 atoms; the film is strained by −2.9% and −2.9% in the plane and +1.8% along its normal", "values": {"valence_offset_eV": 2.23, "conduction_offset_eV": -1.79, "work_of_separation_J_per_m2": 0.36, "shortest_distance_across_A": 3.1, "interface_dipole_eV": -0.05, "alignment": "straddling (type I), with the lower conduction edge in MoS₂ and the higher valence edge in MoS₂"}, "standard_errors": {}, "definitions": {"valence_offset_eV": "The film's valence edge less the substrate's.", "conduction_offset_eV": "The film's conduction edge less the substrate's.", "work_of_separation_J_per_m2": "The energy to part the interface into two relaxed slabs, with the film still strained.", "shortest_distance_across_A": "The shortest distance between an atom of the substrate and one of the film.", "interface_dipole_eV": "How far joining raises the film's levels against the substrate's, from where a common vacuum level puts them."}, "search": ["the learned potential PET-MAD, with D3's dispersion, relaxed 32 placings, and has a work of separation of 0.41 J/m² for this one", "HfO₂ ends, before relaxing and in one cell of its face, in O, Hf at 0.7 Å, O at 1.5 Å, O at 2.9 Å", "MoS₂ ends, before relaxing and in one cell of its face, in S, Mo at 1.6 Å"], "other_endings": [], "bonding": "shortest distance across 3.10 Å (S–O, the film's atom first); contacts within 1.17 times their covalent radii and 0.7 Å of both atoms' shortest: none", "structure": {"cell_A": [[0.0, 6.17, 0.0], [-5.344, -3.085, 0.0], [0.0, 0.0, 57.6]], "symbols": "O Hf O O Hf O O Hf O O Hf O O Hf O O Hf O O Hf O O Hf O O Hf O O Hf O O Hf O O Hf O O Hf O O Hf O O Hf O O Hf O O Hf O O Hf O O Hf O O Hf O O Hf O S Mo S S Mo S S Mo S S Mo S S Mo S S Mo S S Mo S S Mo S S Mo S S Mo S S Mo S S Mo S S Mo S S Mo S S Mo S S Mo S", "substrate_atoms": 63, "positions_from_the_learned_potential_A": [[-3.56, 2.06, 6.95], [-3.57, -0.01, 7.75], [-1.78, 1.03, 8.48], [-3.56, -0.0, 9.88], [-1.79, 1.03, 10.62], [-3.56, 2.06, 11.35], [-1.78, 1.03, 12.82], [-3.56, 2.06, 13.55], [-3.56, 0.0, 14.27], [-3.56, 2.06, 15.73], [-3.56, 0.0, 16.46], [-1.78, 1.03, 17.18], [-3.56, 0.0, 18.64], [-1.78, 1.03, 19.36], [-3.56, 2.06, 20.09], [-1.78, 1.03, 21.56], [-3.57, 2.06, 22.28], [-3.57, 0.0, 23.04], [-3.56, 2.06, 24.44], [-3.56, -0.0, 25.16], [-1.78, 1.0, 25.95], [-5.34, -1.03, 6.95], [-0.0, 6.16, 7.75], [-3.56, 4.11, 8.48], [-5.34, 3.08, 9.88], [-3.57, -2.06, 10.62], [-0.0, 2.06, 11.35], [-3.56, -2.06, 12.82], [-5.34, -1.03, 13.55], [-0.0, 0.0, 14.27], [-5.34, -1.03, 15.73], [-0.0, 0.0, 16.46], [-3.56, -2.06, 17.18], [-0.0, 0.0, 18.64], [-3.56, 4.11, 19.36], [-5.34, -1.03, 20.09], [-3.56, -2.05, 21.56], [-0.0, 2.06, 22.28], [-5.34, -3.08, 23.03], [-0.01, 2.06, 24.44], [-0.01, -0.0, 25.15], [-3.55, -2.04, 25.95], [-1.78, 5.14, 6.95], [-1.78, 3.08, 7.75], [-5.34, 1.03, 8.48], [-1.78, 3.08, 9.88], [-0.01, 4.11, 10.62], [-1.78, 5.14, 11.35], [-0.0, 4.11, 12.82], [-1.78, -1.03, 13.55], [-1.78, 3.09, 14.27], [-1.78, -1.03, 15.73], [-1.78, 3.09, 16.46], [-0.0, 4.11, 17.18], [-1.78, 3.09, 18.64], [0.0, 4.11, 19.36], [-1.78, -1.03, 20.09], [-5.34, 1.03, 21.56], [-1.78, 5.14, 22.28], [-1.78, 3.08, 23.02], [-1.78, 5.14, 24.42], [-1.78, 3.09, 25.15], [-0.01, 4.12, 25.95], [-4.4, 0.45, 50.65], [-3.52, 1.99, 49.07], [-4.4, 0.45, 47.48], [-0.84, 3.53, 44.45], [-5.29, 1.99, 42.87], [-0.84, 3.53, 41.29], [-5.29, 1.99, 38.14], [-4.4, 0.45, 36.56], [-5.29, 1.99, 34.97], [-4.39, 0.45, 31.95], [-3.51, 1.99, 30.37], [-4.38, 0.44, 28.79], [-4.4, 3.54, 50.65], [-3.52, -1.09, 49.07], [-4.4, 3.54, 47.48], [-0.84, 0.45, 44.45], [-5.29, -1.1, 42.87], [-0.84, 0.45, 41.29], [-5.29, -1.1, 38.14], [-4.4, 3.53, 36.56], [-5.29, -1.1, 34.97], [-4.4, 3.53, 31.95], [-3.51, -1.1, 30.37], [-4.41, 3.52, 28.79], [-1.73, 1.99, 50.65], [-0.84, 3.53, 49.07], [-1.73, 1.99, 47.48], [-3.51, 1.99, 44.45], [-2.62, 3.53, 42.87], [-3.51, 1.99, 41.29], [-2.62, 3.53, 38.14], [-1.73, 1.99, 36.56], [-2.62, 3.53, 34.97], [-1.73, 2.0, 31.95], [-0.83, 3.54, 30.37], [-1.73, 2.01, 28.79], [-1.73, 5.08, 50.65], [-0.84, 0.45, 49.07], [-1.73, 5.08, 47.48], [-3.51, -1.1, 44.45], [-2.62, 0.45, 42.87], [-3.51, -1.1, 41.29], [-2.62, 0.45, 38.14], [-1.73, 5.07, 36.56], [-2.62, 0.45, 34.97], [-1.73, 5.08, 31.96], [-0.84, 0.45, 30.37], [-1.73, 5.08, 28.78]], "relaxed_positions_A": [[-3.56, 2.06, 6.95], [-3.57, -0.01, 7.75], [-1.78, 1.03, 8.48], [-3.56, -0.0, 9.88], [-1.79, 1.03, 10.62], [-3.56, 2.06, 11.35], [-1.78, 1.03, 12.82], [-3.56, 2.06, 13.55], [-3.56, 0.0, 14.27], [-3.56, 2.06, 15.73], [-3.56, 0.0, 16.46], [-1.78, 1.03, 17.18], [-3.56, 0.0, 18.64], [-1.78, 1.03, 19.36], [-3.56, 2.06, 20.09], [-1.78, 1.03, 21.56], [-3.56, 2.06, 22.29], [-3.56, 0.0, 23.03], [-3.56, 2.06, 24.43], [-3.56, -0.0, 25.16], [-1.78, 1.01, 25.93], [-5.34, -1.03, 6.95], [-0.0, 6.16, 7.75], [-3.56, 4.11, 8.48], [-5.34, 3.08, 9.88], [-3.57, -2.06, 10.62], [-0.0, 2.06, 11.35], [-3.56, -2.06, 12.82], [-5.34, -1.03, 13.55], [0.0, 0.0, 14.27], [-5.34, -1.03, 15.73], [0.0, 0.0, 16.46], [-3.56, -2.06, 17.18], [0.0, 0.0, 18.64], [-3.56, 4.11, 19.36], [-5.34, -1.03, 20.09], [-3.56, -2.06, 21.56], [0.0, 2.06, 22.29], [-5.34, -3.08, 23.03], [-0.0, 2.06, 24.43], [-0.0, -0.0, 25.16], [-3.55, -2.05, 25.93], [-1.78, 5.14, 6.95], [-1.78, 3.08, 7.75], [-5.34, 1.03, 8.48], [-1.78, 3.08, 9.88], [-0.01, 4.11, 10.62], [-1.78, 5.14, 11.35], [0.0, 4.11, 12.82], [-1.78, -1.03, 13.55], [-1.78, 3.09, 14.27], [-1.78, -1.03, 15.73], [-1.78, 3.09, 16.46], [0.0, 4.11, 17.18], [-1.78, 3.09, 18.64], [0.0, 4.11, 19.36], [-1.78, -1.03, 20.09], [-5.34, 1.03, 21.56], [-1.78, 5.14, 22.29], [-1.78, 3.08, 23.03], [-1.78, 5.14, 24.42], [-1.78, 3.09, 25.16], [-0.01, 4.12, 25.94], [-4.4, 0.45, 50.84], [-3.51, 1.99, 49.25], [-4.4, 0.45, 47.67], [-0.84, 3.53, 44.64], [-5.29, 1.99, 43.06], [-0.84, 3.53, 41.47], [-5.29, 1.99, 38.33], [-4.4, 0.45, 36.74], [-5.29, 1.99, 35.16], [-4.39, 0.45, 32.03], [-3.51, 1.99, 30.45], [-4.39, 0.44, 28.86], [-4.4, 3.54, 50.84], [-3.51, -1.09, 49.25], [-4.4, 3.54, 47.67], [-0.84, 0.45, 44.64], [-5.29, -1.09, 43.06], [-0.84, 0.45, 41.47], [-5.29, -1.09, 38.33], [-4.4, 3.53, 36.74], [-5.29, -1.09, 35.16], [-4.4, 3.53, 32.03], [-3.51, -1.1, 30.45], [-4.41, 3.53, 28.87], [-1.73, 2.0, 50.84], [-0.84, 3.54, 49.25], [-1.73, 2.0, 47.67], [-3.51, 1.99, 44.64], [-2.62, 3.53, 43.06], [-3.51, 1.99, 41.47], [-2.62, 3.53, 38.33], [-1.73, 1.99, 36.74], [-2.62, 3.53, 35.16], [-1.73, 2.0, 32.03], [-0.83, 3.54, 30.45], [-1.73, 2.01, 28.87], [-1.73, 5.08, 50.84], [-0.84, 0.45, 49.25], [-1.73, 5.08, 47.67], [-3.51, -1.09, 44.64], [-2.62, 0.45, 43.06], [-3.51, -1.09, 41.47], [-2.62, 0.45, 38.33], [-1.73, 5.08, 36.74], [-2.62, 0.45, 35.16], [-1.73, 5.08, 32.03], [-0.84, 0.45, 30.45], [-1.73, 5.08, 28.86]], "largest_force_eV_per_A": 0.065}, "run_times": ["structure search with the learned potential PET-MAD and D3 (111 atoms): 211 s on 16 vCPUs (AMD EPYC).", "r²SCAN+rVV10 potentials and edges of a bulk crystal in our DFT code, 2 runs (3 atoms): 7 to 9 s each on 16 vCPUs (AMD EPYC, Intel Xeon).", "HSE06 band edges of a bulk crystal in our DFT code, 2 runs (3 atoms): 8 to 17 s each on 16 vCPUs (AMD EPYC, Intel Xeon).", "r²SCAN+rVV10 relaxation of a slab in our DFT code, 3 runs (48 to 111 atoms): 29 to 745 s each on 16 vCPUs (AMD EPYC, Intel Xeon).", "r²SCAN+rVV10 single point of a slab in our DFT code, 3 runs (48 to 111 atoms): 21 to 119 s each on 16 vCPUs (AMD EPYC)."]}